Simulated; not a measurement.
{"series": "Core-level shifts of the host's atoms around a guest on a site of Si next to Mg on a site of Si in α-quartz SiO₂", "what_changes": "the guest and the charge, and with them at times the shape or the kind of site", "about": "These values are gathered from the members' own records, and the series may have further members that aren't given here. A pair of members is compared in the methods that have both. The methods disagree on it if two put it in opposite orders, each by more than any stated margin, and it's otherwise too close to tell if one is within that margin. Signs are counted likewise. A percentage is null where the mean size is within the margin. Agreement between methods doesn't show that they're right.", "quantities": [{"quantity": "the O 1s shift of any O that is bonded to H, or else of the defect's own O, or else of the one whose bonds it changes most, or if our count of bonds finds none, of the one within 5.5 Å that has the largest initial-state shift, against its own site in the perfect crystal (or, if it's on none, the mean of the sites), in eV", "methods_and_checks": ["Each is a ΔSCF shift in VASP, with a whole core hole, on r²SCAN's structure in a cell of 144 sites, and is positive for a higher binding energy. A small v is a vacancy. This method missed its lab check: r²SCAN's shifts of hosts' atoms were a mean 56% off those measured for the same bonds at surfaces, at interfaces and in films, mostly too large at charged defects and too small at neutral ones, and its shifts of guests were 89% off. That of Si–H in silicon had the wrong sign, and no metal's line was checked."], "members": [{"member": "As_Si–Mg_Si(-1)", "note": "The O is on or near a site of its own, 1.6 Å from the nearest part of the defect, and has 1 As at 1.62 Å and 1 Mg at 1.99 Å.", "r²SCAN": -1.36, "HSE06": -1.33, "PBEsol": -1.35}, {"member": "B_Si–Mg_Si(-1)", "note": "The O is part of the defect itself, on no site of O's own or sharing one, and has 1 O at 1.57 Å, 1 Si at 1.82 Å and 1 Mg at 1.92 Å. Another O's initial-state shift in r²SCAN is the other way, +0.44 eV against this one's -0.13. With the hole the lowest empty level lies only 0.04 eV in r²SCAN above the highest filled one, at this k-point. So some charge may have fallen towards that hole, or another final state may lie close by, and this shift is less sure.", "r²SCAN": -0.78, "HSE06": -0.47}, {"member": "C_Si–Mg_Si(-2)", "note": "The O is on or near a site of its own, 1.3 Å from the nearest part of the defect, and has 1 C at 1.28 Å and 1 Mg at 1.93 Å.", "r²SCAN": -3.12, "HSE06": -3.18, "PBEsol": -3.06}, {"member": "Ga_Si–Mg_Si(-1)", "note": "The O is on or near a site of its own, 2.0 Å from the nearest part of the defect, and has 1 O at 1.52 Å, 1 Ga at 1.97 Å and 1 Mg at 1.98 Å. With the hole the lowest empty level lies only 0.04 eV in r²SCAN and 0.03 eV in PBEsol above the highest filled one, at this k-point. So some charge may have fallen towards that hole, or another final state may lie close by, and this shift is less sure.", "r²SCAN": -0.05, "HSE06": 0.27, "PBEsol": -0.15}, {"member": "Ge_Si–Mg_Si(-2)", "note": "The O is on or near a site of its own, 1.7 Å from the nearest part of the defect, and has 1 Ge at 1.68 Å and 1 Mg at 1.92 Å.", "r²SCAN": -4.12, "HSE06": -4.15, "PBEsol": -3.99}, {"member": "Mg_Si–Mg_Si(-2)", "note": "The O is on or near a site of its own, 1.7 Å from the nearest part of the defect, and has 1 O at 1.50 Å and 2 Mg at 1.99 to 2.03 Å. With the hole the lowest empty level lies only 0.17 eV in r²SCAN and 0.10 eV in PBEsol above the highest filled one, at this k-point. So some charge may have fallen towards that hole, or another final state may lie close by, and this shift is less sure.", "r²SCAN": -1.78, "HSE06": -1.59, "PBEsol": -1.82}], "agreement": {"margin": 0.1, "all methods": {"on_each_member's_sign": {"agree": 5, "disagree": 1}, "on_each_pair's_order": {"agree": 15, "disagree": 0}}, "HSE06 against r²SCAN": {"on_each_member's_sign": {"agree": 5, "disagree": 0, "too_close_to_tell": 1}, "on_each_pair's_order": {"agree": 15, "disagree": 0}, "mean_difference": 0.127, "mean_absolute_difference_as_percent_of_the_mean_size": 8.4, "mean_absolute_difference_in_changes_between_members_as_percent_of_their_mean_size": 11.1}, "PBEsol against r²SCAN": {"on_each_member's_sign": {"agree": 4, "disagree": 0, "too_close_to_tell": 1}, "on_each_pair's_order": {"agree": 10, "disagree": 0}, "mean_difference": 0.012, "mean_absolute_difference_as_percent_of_the_mean_size": 3.3, "mean_absolute_difference_in_changes_between_members_as_percent_of_their_mean_size": 5.7}}}]}